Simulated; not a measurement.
{"subject": "Segregation of Ti to the (11-21)[1-100] symmetric tilt boundary of Ru (hcp)", "series": ["Guests at the (11-21)[1-100] symmetric tilt boundary of Ru (hcp), in which the guest changes", "Ti at the grain boundaries of Ru (hcp), in which the boundary changes", "Ti at the (11-21)[1-100] symmetric tilt boundary of hcp metals, in which the host changes"], "method": "Plane-wave PAW r²SCAN, at a cutoff of 450 eV, with no spin–orbit coupling, zero-point energy or entropy. The periodic cell has 160 sites and one guest for every 0.84 nm² of the boundary, 9.4 Å from its images. Its size is fixed, and its second boundary, whose atoms are held, is 12.9 Å away. The learned potential PET-MAD proposed forms at the boundary from 21 starts. r²SCAN relaxed 6 of those forms, mostly the likeliest to be lowest. The perfect crystal, in a cell of 96 sites, was searched likewise. The starts had the guest both on sites and in holes, and an atom that it replaces goes to the perfect crystal. A guest beside a vacancy wasn't tried, and a large one may lie lower there. Relaxations ran to 0.015 eV/Å, looser than the program's default, on 5 k-points with a Gaussian smearing of 0.25 eV. Each energy is a single point on 29 k-points, at a smearing of 0.15 eV, with a search for lower electronic states, extrapolated to no smearing. In those the program solves a few k-points and interpolates to the rest, which isn't its default, and the search's trials take a coarser mesh. The other cells' meshes are about as dense. The other methods are such single points on r²SCAN's lowest structures, scaled to their own volume of Ru: PBEsol (360 eV, lengths × 0.9954) and RPBE (360 eV, lengths × 1.0116). Neighbours are an element's atoms up to 1.25 times as far as its nearest. A segregation energy is a form's energy less that of the guest's lowest form in the perfect crystal, so a negative one means that the boundary binds it. Whether the guest would dissolve or precipitate isn't tested.", "known_errors": "In our tests on 14 cases in metals, twice the area moved the lowest segregation energy by 0.04 eV on average (6% of the mean size, and at most 0.20 eV), and the change in the work of separation by 0.05 eV on average (5% of the mean size, and at most 0.39 eV). Harder searches on other potentials found a form over 0.05 eV lower, in the bulk or at the boundary, in none of 40 random cases, and on the faces in 1 of 40.", "lab_check": "This sort missed its lab check, of segregation energies in metals. Differences between guests' enthalpies in one metal were off by 0.43 eV, or 139% of their measured size. The median of three of our higher-energy boundaries stood for a polycrystal. Ours is the lowest site's energy at 0 K, while a measurement is made hot, and averages over many sites.", "clean_boundary": {"method": "r²SCAN", "crystal": "hcp", "disorientation_deg": 35.21, "energy_J_m2": 0.995, "excess_volume_A": 0.05, "work_of_separation_J_m2": 6.13, "roomiest_hole_radius_A": 1.89, "roomiest_hole_radius_in_the_bulk_A": 1.89, "repeat_in_coincidence_cells": 1, "found_by": "A search of 2,897 trials on interatomic potentials, ranked by the learned PET-MAD, varied the grains' slide, the boundary's number of atoms and its repeat, at the crystal's composition. r²SCAN relaxed the lowest candidates, and this is the lowest of those that ended soundly, or the simplest that ties with it."}, "in_the_perfect_crystal": [{"form": "in place of Ru", "r²SCAN": {"site_without_the_guest": {"neighbours": "12 Ru at a mean 2.67 Å", "Voronoi_volume_A3": 13.5}, "guest_to_neighbours_A": {"Ru": [2.66, 2.66, 2.66, 2.66, 2.66, 2.66, 2.72, 2.73, 2.73, 2.73, 2.73, 2.73]}, "guest_Voronoi_volume_A3": 13.8, "largest_move_of_the_host_A": 0.02, "guest_Bader_charge_e": 1.45}}], "at_the_boundary": [{"form": "in place of Ru, 1.3 Å from the plane (the roomiest site)", "such_places_per_nm2": 9.55, "r²SCAN": {"site_without_the_guest": {"neighbours": "12 Ru at a mean 2.70 Å", "Voronoi_volume_A3": 13.7}, "guest_to_neighbours_A": {"Ru": [2.55, 2.56, 2.57, 2.66, 2.67, 2.68, 2.7, 2.73, 2.76, 2.77, 2.93, 3.12]}, "guest_Voronoi_volume_A3": 14.0, "largest_move_of_the_host_A": 0.12, "guest_Bader_charge_e": 1.45, "segregation_energy_eV": -0.43}}, {"form": "in place of Ru, 0.7 Å from the plane", "such_places_per_nm2": 9.55, "r²SCAN": {"site_without_the_guest": {"neighbours": "12 Ru at a mean 2.71 Å", "Voronoi_volume_A3": 13.7}, "guest_to_neighbours_A": {"Ru": [2.52, 2.57, 2.59, 2.64, 2.67, 2.68, 2.72, 2.72, 2.74, 2.83, 2.96, 3.06]}, "guest_Voronoi_volume_A3": 14.0, "largest_move_of_the_host_A": 0.08, "guest_Bader_charge_e": 1.44, "segregation_energy_eV": -0.41}}, {"form": "in place of Ru, on the plane", "such_places_per_nm2": 4.77, "r²SCAN": {"site_without_the_guest": {"neighbours": "12 Ru at a mean 2.70 Å", "Voronoi_volume_A3": 13.7}, "guest_to_neighbours_A": {"Ru": [2.55, 2.55, 2.6, 2.6, 2.67, 2.67, 2.75, 2.75, 2.77, 2.77, 2.93, 2.93]}, "guest_Voronoi_volume_A3": 13.8, "largest_move_of_the_host_A": 0.07, "guest_Bader_charge_e": 1.43, "segregation_energy_eV": -0.33}}, {"form": "in place of Ru, 1.9 Å from the plane", "such_places_per_nm2": 9.55, "r²SCAN": {"site_without_the_guest": {"neighbours": "12 Ru at a mean 2.68 Å", "Voronoi_volume_A3": 13.6}, "guest_to_neighbours_A": {"Ru": [2.56, 2.62, 2.63, 2.66, 2.67, 2.68, 2.7, 2.72, 2.73, 2.76, 2.86, 2.86]}, "guest_Voronoi_volume_A3": 13.9, "largest_move_of_the_host_A": 0.18, "guest_Bader_charge_e": 1.44, "segregation_energy_eV": -0.25}}, {"form": "in place of Ru, 2.6 Å from the plane (the tightest site)", "such_places_per_nm2": 9.55, "r²SCAN": {"site_without_the_guest": {"neighbours": "12 Ru at a mean 2.67 Å", "Voronoi_volume_A3": 13.4}, "guest_to_neighbours_A": {"Ru": [2.64, 2.64, 2.64, 2.66, 2.66, 2.67, 2.68, 2.71, 2.73, 2.74, 2.75, 2.76]}, "guest_Voronoi_volume_A3": 13.7, "largest_move_of_the_host_A": 0.09, "guest_Bader_charge_e": 1.45, "segregation_energy_eV": -0.13}}, {"form": "in place of Ru, 3.2 Å from the plane", "such_places_per_nm2": 9.55, "r²SCAN": {"site_without_the_guest": {"neighbours": "12 Ru at a mean 2.67 Å", "Voronoi_volume_A3": 13.4}, "guest_to_neighbours_A": {"Ru": [2.62, 2.63, 2.66, 2.67, 2.67, 2.68, 2.68, 2.71, 2.73, 2.73, 2.74, 2.76]}, "guest_Voronoi_volume_A3": 13.7, "largest_move_of_the_host_A": 0.09, "guest_Bader_charge_e": 1.45, "segregation_energy_eV": -0.08}}], "lowest_form": {"segregation_energy_eV": {"r²SCAN": -0.43, "PBEsol": -0.44, "RPBE": -0.39}, "agreement": "The methods agree on the sign. In r²SCAN, PBEsol and RPBE the boundary binds the guest. They span 0.05 eV, or 11% of the largest."}, "cohesion": {"method": "The cell is parted at the weakest cut that was found for the clean boundary (others may be as weak) by 13 Å of vacuum, with a dipole correction, and relaxed. The change in the work of separation is the guest's energy on the faces less that in its lowest form at the boundary (Rice and Wang's measure), so a positive one strengthens it and a negative one embrittles it. This is ideal brittle parting, with no plasticity, and it matters only as far as the guest gathers there. r²SCAN relaxed 5 of the potential's forms on the faces.", "lab_check": "This sort passed its lab check, of the sign of a guest's effect on cohesion in metals. Most of those measurements are loose, and the size of the change is unchecked.", "doubts": ["Some of these results are doubtful; see the notes after them."], "with_the_guest_in_its_lowest_form_on_or_just_under_either_face": {"form": "in place of Ru, in the outermost plane of a face", "r²SCAN": {"site_without_the_guest": {"neighbours": "6 Ru at a mean 2.59 Å"}, "guest_to_neighbours_A": {"Ru": [2.48, 2.54, 2.56, 2.65, 2.69, 2.82]}, "largest_move_of_the_host_A": 0.06, "guest_Bader_charge_e": 1.28, "change_in_work_function_eV": -0.22, "segregation_energy_eV": -0.85}, "change_in_work_of_separation_eV_per_guest": {"r²SCAN": -0.42, "PBEsol": -0.59, "RPBE": -0.37}, "at_this_coverage": {"r²SCAN": {"J_m2": -0.08, "percent_of_the_clean_work": -1.3}}, "agreement": "The methods agree on the sign. In r²SCAN, PBEsol and RPBE it lowers the work of separation of the boundary. They span 0.22 eV, or 37% of the largest."}, "with_the_guest_left_where_that_cut_finds_it": {"form": "in place of Ru, 1.0 Å beneath the outermost plane of a face, though open to the vacuum", "r²SCAN": {"site_without_the_guest": {"neighbours": "10 Ru at a mean 2.66 Å", "Voronoi_volume_A3": 17.3}, "guest_to_neighbours_A": {"Ru": [2.54, 2.61, 2.63, 2.68, 2.68, 2.7, 2.72, 2.72, 2.83, 2.87]}, "largest_move_of_the_host_A": 0.14, "guest_Bader_charge_e": 1.41, "change_in_work_function_eV": 0.0, "segregation_energy_eV": -0.53}, "change_in_work_of_separation_eV_per_guest": {"r²SCAN": -0.1, "PBEsol": -0.18, "RPBE": -0.14}, "at_this_coverage": {"r²SCAN": {"J_m2": -0.02, "percent_of_the_clean_work": -0.3}}, "agreement": "The methods agree on the sign. In r²SCAN, PBEsol and RPBE it lowers the work of this parting, which isn't the easiest. They span 0.08 eV, or 44% of the largest."}, "notes_on_the_results": {"doubts": ["In r²SCAN, on the faces, the cell without the guest is magnetic, which may be an artefact."]}}, "structure": {"about": "The lowest form at the boundary, relaxed in r²SCAN, in Å, from the guest outwards. The boundary is normal to z.", "cell": [[9.367, 0.0, 0.0], [-4.684, 8.943, 0.0], [0.0, 0.0, 25.881]], "atoms": "Ti 0.00 0.00 0.00; Ru -1.42 -2.03 0.62; Ru 2.18 0.28 1.30; Ru -1.48 2.01 -0.64; Ru 0.86 1.61 -1.93; Ru -0.31 -0.07 2.65; Ru -2.30 -0.43 -1.30; Ru 0.87 -2.48 -0.63; Ru 0.06 -0.85 -2.59; Ru 0.99 2.50 0.62; Ru 2.40 -0.43 -1.32; Ru -2.57 0.29 1.37; Ru 1.17 -2.06 2.03; Ru -1.16 2.38 2.00; Ru -1.49 1.18 -3.21; Ru -1.49 -2.86 -1.94; Ru 3.22 1.99 -0.64; Ru 3.25 -2.04 0.59; Ru 1.19 1.96 3.25; Ru 0.04 4.03 -1.29; Ru -1.15 -2.51 3.26; Ru -0.13 -4.19 1.31; Ru 2.03 -0.45 3.92; Ru -3.77 2.44 0.60; Ru -3.53 -2.07 2.03; Ru -3.82 1.61 -1.94; Ru -4.65 -0.01 -0.03; Ru -2.28 -1.26 -3.87; Ru 0.85 0.77 -4.52; Ru 0.84 -3.29 -3.23; Ru 3.18 1.19 -3.23; Ru 3.19 -2.87 -1.94; Ru 2.41 -1.26 -3.88; Ru -2.65 -0.45 3.92; Ru -1.12 1.58 4.55; Ru -2.27 3.63 -2.58; Ru -2.28 -4.45 -0.05; Ru -2.32 4.46 -0.03; Ru 0.06 3.22 -3.87; Ru 2.41 3.64 -2.58; Ru 4.39 -0.04 2.64; Ru -3.48 1.98 3.27; Ru -0.33 -0.88 5.20; Ru 3.54 -2.49 3.27; Ru 0.06 -1.67 -5.16; Ru 4.74 -0.85 -2.57; Ru 2.03 4.42 2.64; Ru 1.23 -2.90 4.56; Ru -0.30 4.02 3.91; Ru -2.62 4.42 2.64; Ru -3.84 0.77 -4.52; Ru -1.50 0.36 -5.80; Ru 3.57 1.57 4.55; Ru -1.50 -3.70 -4.53; Ru 1.23 1.16 5.85; Ru 5.56 -2.47 -0.63; Ru 4.49 -4.18 1.35; Ru -2.28 2.80 -5.16; Ru -4.66 4.04 -1.30; Ru 2.40 2.80 -5.16; Ru 3.19 0.36 -5.80; Ru 2.01 3.59 5.19; Ru -5.87 2.42 2.02; Ru 3.19 -3.71 -4.52; Ru -1.11 -3.32 5.85; Ru -4.62 3.21 -3.88; Ru 4.35 -0.87 5.21; Ru -2.67 3.60 5.20; Ru 0.06 2.39 -6.44; Ru -3.45 1.16 5.85; Ru 2.02 -1.29 6.50; Ru 0.84 -0.05 -7.09; Ru -2.29 -2.08 -6.44; Ru -2.67 -1.29 6.50; Ru 0.84 -4.11 -5.80; Ru 2.40 -2.08 -6.44; Ru 5.52 -3.29 -3.23; Ru 4.74 -1.67 -5.17; Ru -0.32 3.19 6.50; Ru -1.11 0.75 7.14; Ru -4.99 4.02 3.92; Ru 3.58 -3.32 5.85; Ru -0.32 -1.69 7.78; Ru 5.91 -2.90 4.56; Ru 3.58 0.75 7.14; Ru -3.84 -0.05 -7.09; Ru 0.06 -2.49 -7.74; Ru 1.23 -3.72 7.14; Ru -4.62 2.39 -6.44; Ru -2.28 1.98 -7.74; Ru 2.40 1.98 -7.74; Ru -1.50 4.42 -7.09; Ru 2.02 2.78 7.78; Ru 1.23 0.35 8.42; Ru -1.50 -0.47 -8.38; Ru -2.66 2.78 7.78; Ru -5.01 3.19 6.50; Ru 3.19 -0.47 -8.38; Ru 5.53 -4.11 -5.80; Ru 4.36 -1.69 7.78; Ru -3.45 0.35 8.42; Ru 0.03 1.55 -9.02; Ru 0.84 4.00 -8.38; Ru -0.32 2.38 9.06; Ru 4.75 -2.49 -7.74; Ru -1.11 -4.12 8.42; Ru 2.02 -2.09 9.06; Ru -2.66 -2.09 9.06; Ru -2.32 -2.92 -9.02; Ru 0.88 -0.87 -9.69; Ru 2.37 -2.92 -9.02; Ru -1.10 -0.06 9.71; Ru 5.92 -3.72 7.14; Ru 3.58 -4.12 8.42; Ru -3.84 4.00 -8.38; Ru -4.66 1.55 -9.02; Ru 3.58 -0.06 9.71; Ru -6.19 4.42 -7.09; Ru -1.46 3.60 -9.69; Ru -3.81 -0.87 -9.69; Ru -2.31 1.14 -10.29; Ru -5.00 2.38 9.06; Ru 2.37 1.14 -10.29; Ru -0.32 -2.50 10.37; Ru 1.24 4.41 9.71; Ru 2.02 1.97 10.36; Ru 0.03 -3.33 -10.29; Ru -2.66 1.97 10.36; Ru -1.44 -1.30 -10.91; Ru 1.24 -0.48 11.00; Ru -3.44 4.41 9.71; Ru 0.90 3.17 -10.91; Ru 3.25 -1.30 -10.91; Ru 4.36 -2.50 10.37; Ru -3.45 -0.48 11.00; Ru -0.13 0.84 -11.63; Ru -0.29 1.55 11.64; Ru -1.10 3.99 11.00; Ru 4.71 -3.33 -10.29; Ru -3.78 3.17 -10.91; Ru -6.15 3.60 -9.69; Ru 2.05 -2.92 11.64; Ru -2.63 -2.93 11.64; Ru 2.21 -3.63 -11.63; Ru -1.14 -0.87 12.31; Ru -2.47 -3.63 -11.63; Ru 1.18 -1.30 -12.35; Ru -4.81 0.84 -11.63; Ru -4.97 1.55 11.64; Ru -1.16 3.17 -12.35; Ru 3.55 -0.87 12.31; Ru 1.20 3.60 12.31; Ru -3.51 -1.30 -12.35; Ru -5.79 3.99 11.00; Ru 2.05 1.14 12.91; Ru -2.63 1.14 12.91; Ru -3.48 3.60 12.31; Ru -0.29 -3.33 12.91; Ru -5.85 3.17 -12.35; Ru 4.40 -3.33 12.91"}, "run_times": ["relaxations with the learned potential PET-MAD, which propose the guest's sites, 3 runs (96 to 160 atoms): 136 to 289 s each on 16 vCPUs (AMD EPYC).", "r²SCAN relaxation, 4 runs (96 to 97 atoms): 79 to 528 s each on 8 vCPUs (AMD EPYC).", "r²SCAN single point, with a search for lower electronic states, in the DFT code, 2 runs (96 atoms): 659 to 1,084 s each on 8 vCPUs (AMD EPYC).", "PBEsol stresses of the perfect crystal, for its lattice, in the DFT code (2 atoms): 13 s on 16 vCPUs (AMD EPYC).", "PBEsol single point, with a search for lower electronic states, in the DFT code, 2 runs (96 atoms): 295 to 542 s each on 8 vCPUs (AMD EPYC).", "RPBE stresses of the perfect crystal, for its lattice, in the DFT code (2 atoms): 13 s on 16 vCPUs (AMD EPYC).", "RPBE single point, with a search for lower electronic states, in the DFT code, 2 runs (96 atoms): 255 to 546 s each on 8 vCPUs (AMD EPYC).", "r²SCAN relaxation, 15 runs (160 to 161 atoms): 11 to 102 s each on one H200.", "r²SCAN single point, with a search for lower electronic states, in the DFT code, 11 runs (160 atoms): 58 to 299 s each on one H200.", "r²SCAN single point, with a search for lower electronic states, in the DFT code, 2 runs (160 atoms): 66 to 219 s each on one H100.", "PBEsol single point, with a search for lower electronic states, in the DFT code (160 atoms): 36 s on one H100.", "PBEsol single point, with a search for lower electronic states, in the DFT code, 4 runs (160 atoms): 25 to 104 s each on one H200.", "RPBE single point, with a search for lower electronic states, in the DFT code, 4 runs (160 atoms): 42 to 73 s each on one H200.", "RPBE single point, with a search for lower electronic states, in the DFT code (160 atoms): 30 s on one H100.", "r²SCAN relaxation, 3 runs (160 to 161 atoms): 76 to 94 s each on one H100."]}